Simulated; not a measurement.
{"material": "P6₃22 Ni₃N(0001) on F-43m CdS(111)A", "family": "metals on semiconductors and insulators", "design": {"substrate": "CdS F-43m", "film": "Ni3N", "fit": 1}, "method": "One abrupt interface between two stoichiometric slabs in vacuum, at 0 K, with the film strained to the substrate. Indices are on the axes of each space group's standard setting. Each crystal was relaxed beforehand in r²SCAN+rVV10 in VASP. The learned potential PET-MAD ranked its faces and endings, and with D3 chose the arrangement, and but for magnetic metals and some other magnets set the film's thinning and inner displacements and each slab's far face, which DFT holds as they are. r²SCAN+rVV10 in our DFT code (PAW, 480 eV, dipole correction) relaxed up to 6 Å on each side of the interface, and the same atoms of each slab alone, for up to three pairs of endings. The values are those of the pair with the highest work of separation less the cost of its two cuts, which is the potential's less what the bare slabs gain in DFT. Band edges are those of the unstrained bulk crystals in HSE06, plus any spin–orbit shift from r²SCAN in VASP, lined up by the atoms' potentials in each slab's middle, and followed to the interface along any field there.", "check_against_measurements": {"summary": "The barriers were compared with published measurements on 249 pairs, whatever face was measured and with a pair's two barriers related by its measured gap, and were 0.45 eV off for electrons and 0.53 for holes (root mean square), with the largest misses on wide gaps. Their differences between two substrates under one metal beat predicting none, though for electrons only narrowly without the gaps of over 5 eV, but those between two metals on one substrate didn't: they were 0.44 eV off against 0.38, though 70% of those measured at 0.2 eV or more had the right sign. The works were compared with those of 62 pairs, mostly from liquid drops on ceramics or glass and then raised by 28% (the median by which the solid metals' calculated surface energies exceed their liquids' measured surface tensions), and were 0.76 J/m² too high on average, most of all on nitrides, SiC and diamond, and their differences were worse than predicting none (1.04 against 0.54 J/m²). The dipole is unchecked. Where two metals' barriers were calculated to differ by 0.65 eV or more, the measured difference was typically a third of that, so a ranking of metals is the calculation's, and may not hold in real contacts. The 25 electron barriers that were calculated at 0.6 eV or less, with 1.5 eV or more for holes, were 0.5 eV too low on average. About a fifth of the library was added after this comparison: most of its magnets, ordered alloys and semimetals, every crystal of over 24 atoms, and those with Pr, Nd or a noble gas. Eleven electron barriers with those metals, seven of them Cr's, were then 0.77 eV off, or 0.43 without Cr on BN, which was 2.2 eV too low. Three more were stopped unfinished.", "properties": {"electron barrier": {"bar": "missed, with an error in a change of substrate of 0.63 eV, against a bar of 0.40 and 1.31 for predicting no change", "least_change_taken_as_resolved": "0.65 eV"}, "hole barrier": {"bar": "missed, with an error in a change of substrate of 0.80 eV, against a bar of 0.40 and 1.71 for predicting no change", "least_change_taken_as_resolved": "0.8 eV"}}, "failed": {"a barrier's change between two metals on one substrate": "an error of 0.44 eV, against a bar of 0.40 and 0.38 for predicting no change", "work of separation": "an error in a change of 1.04 J/m², against a bar of 0.45 and 0.54 for predicting no change"}}, "known_limit": "Against measurements of liquid metals on crystals with a gap, this method's works of separation did worse than predicting no change. They are those of ideal, clean faces, and can be many times the measured ones, above all on diamond, SiC and nitrides. Our DFT code often warns that a k-mesh, which is shifted off Γ, lacks the crystal's symmetry. For 107 bulk crystals with that warning, the HSE06 gaps were within 0.1 eV of VASP's. Its effect on the slabs is untested.", "warnings": ["Nothing tests how far the two crystals would react in time, or whether this interface could be grown. Other faces, endings or oxygen contents can give very different values."], "caution": "Some of these results are doubtful; see the notes after them.", "substrate": {"formula": "CdS", "space_group": "F-43m", "lattice_lengths_A": [5.862, 5.862, 5.862], "face": "(111)A", "cells_in_the_ending": 4, "outer_planes_before_relaxing": "S, Cd₄ at 2.5 Å", "on_the_relaxed_bare_face": "each element's outermost atom lies at a depth of 0.0 Å for S and 1.5 Å for Cd", "hse06_gap_eV": 2.11, "r2scan_rvv10_gap_without_spin_orbit_coupling_eV": 1.5, "spin_orbit_coupling_included": true, "bare_ionisation_energy_eV": 6.63, "bare_electron_affinity_eV": 4.52}, "film": {"formula": "Ni3N", "space_group": "P6_322", "lattice_lengths_A": [4.57, 4.57, 4.228], "face": "(0001)", "cells_in_the_ending": 1, "outer_planes_before_relaxing": "Ni₃, N at 1.1 Å, Ni₃ at 2.1 Å", "on_the_relaxed_bare_face": "each element's outermost atom lies at a depth of 0.0 Å for Ni and 0.7 Å for N", "note": "The lattice lengths are the unstrained crystal's, and the bare levels the strained film's.", "bare_work_function_eV": 5.07}, "fit": "3 cells of Ni₃N(0001) on 4 of CdS(111)A, with [10-10] along [10-1], in 59.5 Å² and 128 atoms; the film is strained by +4.7% and +4.7% in the plane and −5.1% along its normal", "values": {"electron_barrier_eV": 1.02, "hole_barrier_eV": 1.09, "work_of_separation_J_per_m2": 2.03, "shortest_distance_across_A": 2.11, "interface_dipole_eV": -0.48}, "standard_errors": {}, "definitions": {"electron_barrier_eV": "The substrate's conduction edge less the Fermi level.", "hole_barrier_eV": "The Fermi level less the substrate's valence edge.", "work_of_separation_J_per_m2": "The energy to part the interface into two relaxed slabs, with the film still strained.", "shortest_distance_across_A": "The shortest distance between an atom of the substrate and one of the film.", "interface_dipole_eV": "How far joining raises the film's levels against the substrate's, from where a common vacuum level puts them."}, "search": ["the learned potential PET-MAD, with D3's dispersion, relaxed 64 placings of 4 pairs of endings, and has a work of separation of 2.03 J/m² for this one", "CdS(111)A is made neutral by a partly filled outer plane, and ends, before relaxing and in 4 cells of its face, in S, Cd₄ at 2.5 Å", "Ni₃N ends, before relaxing and in one cell of its face, in Ni₃, N at 1.1 Å, Ni₃ at 2.1 Å", "Ni₃N is chiral, and the search may have laid it in either hand"], "other_endings": ["in the same DFT with CdS ending in Cd₃, S₄ at 0.8 Å, which ranks 0.16 J/m² behind: electron barrier 0.27 eV, hole barrier 1.84 eV, dipole +1.01 eV and work of separation 1.76 J/m², with a bare ionisation energy of 5.90 eV for CdS and Ni–S nearest across (its joined cell's furthest atom, of S, moved 2.56 Å; less sure, for charge in r²SCAN's own bands and a rearranged joined cell)", "in the same DFT with Ni₃N ending in N, Ni₃ at 1.1 Å, N at 2.1 Å, which ranks 0.64 J/m² behind: electron barrier 0.61 eV, hole barrier 1.50 eV, dipole +0.27 eV and work of separation 1.38 J/m², with a bare work function of 5.40 eV for Ni₃N and Ni–S nearest across (its joined cell's furthest atom, of S, moved 0.47 Å; less sure, for a rearranged bare slab)"], "bonding": "shortest distance across 2.11 Å (Ni–S, the film's atom first); contacts within 1.17 times their covalent radii and 0.7 Å of both atoms' shortest: Ni–S 5.0 per nm² at 2.11–2.12 Å, Ni–Cd 13.4 per nm² at 2.65–3.11 Å", "structure": {"cell_A": [[8.29, 0.0, 0.0], [-4.145, 7.179, 0.0], [0.0, 0.0, 48.0]], "symbols": "S S S Cd Cd Cd Cd S S S S Cd Cd Cd Cd S S S S Cd Cd Cd Cd S S S S Cd Cd Cd Cd S S S S Cd Cd Cd Cd S S S S Cd Cd Cd Cd S S S S Cd Cd Cd Cd S N Ni Ni Ni N Ni Ni Ni N Ni Ni Ni N Ni Ni Ni N Ni Ni Ni N Ni Ni Ni N Ni Ni Ni N Ni Ni Ni N Ni Ni Ni N Ni Ni Ni N Ni Ni Ni N Ni Ni Ni N Ni Ni Ni N Ni Ni Ni N Ni Ni Ni N Ni Ni Ni N Ni Ni Ni N Ni Ni Ni", "substrate_atoms": 56, "positions_from_the_learned_potential_A": [[2.02, 6.01, 6.78], [4.14, 2.34, 6.78], [-2.03, 6.01, 6.78], [4.14, 6.73, 7.77], [5.83, 3.82, 7.77], [4.14, 0.0, 7.73], [2.46, 3.81, 7.78], [-0.0, 0.01, 10.26], [-2.07, 3.58, 10.26], [4.14, 0.0, 10.3], [2.06, 3.58, 10.27], [2.09, 1.19, 11.11], [-0.01, 4.8, 11.11], [6.2, 1.19, 11.1], [4.14, 4.79, 11.12], [2.07, 1.2, 13.65], [-0.0, 4.79, 13.65], [6.22, 1.2, 13.65], [4.15, 4.79, 13.65], [4.15, 2.39, 14.49], [2.07, 5.98, 14.49], [-0.0, 2.39, 14.49], [-2.07, 5.98, 14.49], [4.15, 2.39, 17.03], [2.07, 5.98, 17.03], [-0.0, 2.39, 17.03], [-2.07, 5.98, 17.03], [-2.07, 3.59, 17.88], [-0.0, 0.0, 17.88], [2.07, 3.59, 17.88], [4.15, 0.0, 17.88], [-2.07, 3.59, 20.42], [-0.0, 0.0, 20.42], [2.07, 3.59, 20.42], [4.15, 0.0, 20.42], [0.0, 4.79, 21.26], [2.07, 1.2, 21.26], [4.15, 4.79, 21.26], [6.22, 1.2, 21.26], [0.0, 4.79, 23.8], [2.07, 1.2, 23.8], [4.15, 4.79, 23.8], [6.22, 1.2, 23.8], [2.07, 5.99, 24.67], [4.15, 2.39, 24.67], [-2.07, 5.98, 24.68], [-0.0, 2.39, 24.58], [1.97, 5.94, 27.19], [4.25, 2.32, 27.18], [-2.09, 6.09, 27.2], [-0.0, 2.39, 27.12], [8.16, 0.07, 28.06], [-1.96, 3.67, 28.04], [-0.02, 7.17, 28.26], [2.1, 3.46, 27.98], [4.11, 4.75, 29.54], [-0.03, 7.14, 41.22], [-0.06, 0.77, 40.46], [5.49, 0.73, 40.46], [2.75, 0.76, 40.47], [-2.8, 7.13, 39.5], [4.1, 1.57, 38.46], [-1.43, 6.32, 38.46], [1.37, 1.54, 38.46], [-0.04, 7.14, 37.48], [-0.04, 0.76, 36.47], [5.49, 0.75, 36.48], [2.73, 0.76, 36.48], [-2.8, 7.13, 35.47], [4.12, 1.55, 34.47], [-1.42, 6.34, 34.47], [1.39, 1.56, 34.5], [-0.03, 7.14, 33.46], [0.02, 0.8, 32.53], [5.54, 0.7, 32.47], [2.75, 0.81, 32.47], [1.39, 0.0, 31.41], [4.09, 1.51, 30.54], [-1.38, 6.34, 30.53], [1.32, 1.57, 30.49], [4.11, 4.75, 41.22], [-0.06, 5.56, 40.46], [-2.8, 5.52, 40.46], [2.75, 5.54, 40.47], [1.34, 4.74, 39.5], [4.1, 6.36, 38.46], [2.71, 3.93, 38.46], [1.37, 6.33, 38.46], [4.11, 4.74, 37.48], [-0.04, 5.54, 36.47], [-2.8, 5.53, 36.48], [2.73, 5.54, 36.48], [1.35, 4.74, 35.47], [4.1, 6.33, 34.47], [2.73, 3.94, 34.47], [1.34, 6.33, 34.47], [4.11, 4.74, 33.44], [-0.09, 5.53, 32.46], [-2.8, 5.58, 32.47], [2.69, 5.5, 32.47], [1.28, 4.75, 31.4], [3.98, 6.56, 30.61], [2.6, 3.71, 30.59], [1.33, 6.36, 30.53], [-0.03, 2.35, 41.22], [4.09, 3.17, 40.46], [1.35, 3.12, 40.46], [-1.4, 3.15, 40.47], [5.49, 2.35, 39.5], [-0.04, 3.96, 38.46], [6.86, 1.54, 38.46], [5.51, 3.94, 38.46], [-0.04, 2.35, 37.48], [4.1, 3.15, 36.47], [1.35, 3.14, 36.48], [-1.42, 3.15, 36.48], [5.49, 2.35, 35.47], [-0.07, 3.98, 34.5], [6.86, 1.51, 34.5], [5.49, 3.95, 34.47], [-0.04, 2.35, 33.56], [4.15, 3.13, 32.47], [1.29, 3.16, 32.52], [-1.41, 3.09, 32.53], [5.51, 2.28, 31.42], [-0.06, 3.9, 30.5], [6.93, 1.57, 30.51], [5.74, 3.94, 30.6]], "relaxed_positions_A": [[2.02, 6.01, 6.78], [4.14, 2.34, 6.78], [-2.03, 6.01, 6.78], [4.14, 6.73, 7.77], [5.83, 3.82, 7.77], [4.14, 0.0, 7.73], [2.46, 3.81, 7.78], [-0.0, 0.01, 10.26], [-2.07, 3.58, 10.26], [4.14, 0.0, 10.3], [2.06, 3.58, 10.27], [2.09, 1.19, 11.11], [-0.01, 4.8, 11.11], [6.2, 1.19, 11.1], [4.14, 4.79, 11.12], [2.07, 1.2, 13.65], [0.0, 4.79, 13.65], [6.22, 1.2, 13.65], [4.15, 4.79, 13.65], [4.15, 2.39, 14.49], [2.07, 5.98, 14.49], [0.0, 2.39, 14.49], [-2.07, 5.98, 14.49], [4.15, 2.39, 17.03], [2.07, 5.98, 17.03], [0.0, 2.39, 17.03], [-2.07, 5.98, 17.03], [-2.07, 3.59, 17.88], [0.0, 0.0, 17.88], [2.07, 3.59, 17.88], [4.15, 0.0, 17.88], [-2.07, 3.59, 20.42], [0.0, 0.0, 20.42], [2.07, 3.59, 20.42], [4.15, 0.0, 20.42], [0.0, 4.79, 21.26], [2.07, 1.2, 21.26], [4.15, 4.79, 21.26], [6.22, 1.2, 21.26], [0.0, 4.79, 23.8], [2.07, 1.2, 23.8], [4.15, 4.79, 23.8], [6.22, 1.2, 23.8], [2.07, 5.99, 24.65], [4.15, 2.39, 24.65], [-2.06, 5.98, 24.66], [0.0, 2.39, 24.56], [1.97, 5.96, 27.18], [4.24, 2.33, 27.17], [-2.09, 6.08, 27.19], [0.01, 2.4, 27.1], [8.17, 0.07, 28.07], [-1.97, 3.65, 28.06], [-0.03, 7.17, 28.29], [2.1, 3.48, 28.0], [4.1, 4.76, 29.57], [-0.03, 7.14, 41.25], [-0.06, 0.77, 40.49], [5.49, 0.73, 40.49], [2.75, 0.76, 40.5], [-2.8, 7.13, 39.53], [4.1, 1.57, 38.49], [-1.43, 6.32, 38.49], [1.37, 1.54, 38.49], [-0.04, 7.14, 37.51], [-0.04, 0.76, 36.5], [5.49, 0.75, 36.51], [2.73, 0.76, 36.51], [-2.8, 7.13, 35.5], [4.12, 1.55, 34.49], [-1.42, 6.35, 34.49], [1.38, 1.55, 34.52], [-0.04, 7.13, 33.49], [0.02, 0.8, 32.54], [5.53, 0.69, 32.49], [2.74, 0.8, 32.49], [1.38, 0.02, 31.4], [4.1, 1.5, 30.57], [-1.37, 6.34, 30.56], [1.31, 1.58, 30.49], [4.11, 4.75, 41.25], [-0.06, 5.56, 40.49], [-2.8, 5.52, 40.49], [2.75, 5.54, 40.5], [1.34, 4.74, 39.53], [4.1, 6.36, 38.49], [2.71, 3.93, 38.49], [1.37, 6.33, 38.49], [4.11, 4.74, 37.51], [-0.04, 5.54, 36.5], [-2.8, 5.53, 36.51], [2.73, 5.54, 36.51], [1.35, 4.74, 35.5], [4.1, 6.33, 34.48], [2.73, 3.94, 34.48], [1.34, 6.33, 34.5], [4.1, 4.74, 33.45], [-0.08, 5.53, 32.49], [-2.81, 5.6, 32.48], [2.68, 5.51, 32.48], [1.27, 4.73, 31.4], [3.94, 6.58, 30.63], [2.61, 3.7, 30.62], [1.33, 6.36, 30.55], [-0.03, 2.35, 41.25], [4.09, 3.17, 40.49], [1.35, 3.12, 40.49], [-1.4, 3.15, 40.5], [5.49, 2.35, 39.53], [-0.04, 3.96, 38.49], [6.86, 1.54, 38.49], [5.51, 3.94, 38.49], [-0.04, 2.35, 37.51], [4.1, 3.15, 36.5], [1.35, 3.14, 36.51], [-1.42, 3.15, 36.51], [5.49, 2.35, 35.5], [-0.06, 3.98, 34.52], [6.86, 1.52, 34.52], [5.48, 3.95, 34.48], [-0.03, 2.35, 33.58], [4.16, 3.13, 32.48], [1.28, 3.16, 32.53], [-1.4, 3.08, 32.53], [5.53, 2.27, 31.42], [-0.06, 3.88, 30.5], [6.93, 1.58, 30.48], [5.74, 3.95, 30.63]], "largest_force_eV_per_A": 0.017}, "notes_on_the_results": {"warnings": ["CdS's bare levels, and so the dipole, are those of its partly filled plane, and may be far from a real surface's. So may the line-up, where the crystals hardly bond.", "The joined cell has rearranged, moving an atom of S in CdS by 2.5 Å, and another search could end elsewhere.", "Alone, the slab of CdS has rearranged, moving an atom of S by 2.5 Å, much as in the joined cell. Its bare levels are that slab's, and the work is measured against it."]}, "run_times": ["structure search with the learned potential PET-MAD and D3 (128 atoms): 331 s on 16 vCPUs (AMD EPYC).", "r²SCAN+rVV10 potentials and edges of a bulk crystal in our DFT code (2 atoms): 13 s on 16 vCPUs (Intel Xeon).", "HSE06 band edges of a bulk crystal in our DFT code (2 atoms): 7 s on 16 vCPUs (Intel Xeon).", "r²SCAN+rVV10 relaxation of a slab in our DFT code, 7 runs (56 to 128 atoms): 31 to 407 s each on 16 vCPUs (Intel Xeon).", "r²SCAN+rVV10 single point of a slab in our DFT code, 3 runs (128 atoms): 295 to 461 s each on 60 vCPUs (AMD EPYC, Intel Xeon).", "r²SCAN+rVV10 single point of a slab in our DFT code, 4 runs (56 to 72 atoms): 135 to 382 s each on 16 vCPUs (AMD EPYC, Intel Xeon)."]}